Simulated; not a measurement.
{"material": "P6₃/mmc Er(10-11) on Ibam Ba₂ZnAs₂(010)", "family": "metals on semiconductors and insulators", "design": {"substrate": "Ba2ZnAs2", "film": "Er", "fit": 1}, "method": "One abrupt interface between two stoichiometric slabs in vacuum, at 0 K, with the film strained to the substrate. Indices are on the axes of each space group's standard setting. Each crystal was relaxed beforehand in r²SCAN+rVV10 in VASP. The learned potential PET-MAD ranked its faces and endings, and with D3 chose the arrangement, and but for magnetic metals and some other magnets set the film's thinning and inner displacements and each slab's far face, which DFT holds as they are. r²SCAN+rVV10 in our DFT code (PAW, 480 eV, dipole correction) relaxed up to 6 Å on each side of the interface, and the same atoms of each slab alone, for up to three pairs of endings. The values are those of the pair with the highest work of separation less the cost of its two cuts, which is the potential's less what the bare slabs gain in DFT. Band edges are those of the unstrained bulk crystals in HSE06, plus any spin–orbit shift from r²SCAN in VASP, lined up by the atoms' potentials in each slab's middle, and followed to the interface along any field there.", "check_against_measurements": {"summary": "The barriers were compared with published measurements on 249 pairs, whatever face was measured and with a pair's two barriers related by its measured gap, and were 0.45 eV off for electrons and 0.53 for holes (root mean square), with the largest misses on wide gaps. Their differences between two substrates under one metal beat predicting none, though for electrons only narrowly without the gaps of over 5 eV, but those between two metals on one substrate didn't: they were 0.44 eV off against 0.38, though 70% of those measured at 0.2 eV or more had the right sign. The works were compared with those of 62 pairs, mostly from liquid drops on ceramics or glass and then raised by 28% (the median by which the solid metals' calculated surface energies exceed their liquids' measured surface tensions), and were 0.76 J/m² too high on average, most of all on nitrides, SiC and diamond, and their differences were worse than predicting none (1.04 against 0.54 J/m²). The dipole is unchecked. Where two metals' barriers were calculated to differ by 0.65 eV or more, the measured difference was typically a third of that, so a ranking of metals is the calculation's, and may not hold in real contacts. The 25 electron barriers that were calculated at 0.6 eV or less, with 1.5 eV or more for holes, were 0.5 eV too low on average. About a fifth of the library was added after this comparison: most of its magnets, ordered alloys and semimetals, every crystal of over 24 atoms, and those with Pr, Nd or a noble gas. Eleven electron barriers with those metals, seven of them Cr's, were then 0.77 eV off, or 0.43 without Cr on BN, which was 2.2 eV too low. Three more were stopped unfinished.", "properties": {"electron barrier": {"bar": "missed, with an error in a change of substrate of 0.63 eV, against a bar of 0.40 and 1.31 for predicting no change", "least_change_taken_as_resolved": "0.65 eV"}, "hole barrier": {"bar": "missed, with an error in a change of substrate of 0.80 eV, against a bar of 0.40 and 1.71 for predicting no change", "least_change_taken_as_resolved": "0.8 eV"}}, "failed": {"a barrier's change between two metals on one substrate": "an error of 0.44 eV, against a bar of 0.40 and 0.38 for predicting no change", "work of separation": "an error in a change of 1.04 J/m², against a bar of 0.45 and 0.54 for predicting no change"}}, "known_limit": "Against measurements of liquid metals on crystals with a gap, this method's works of separation did worse than predicting no change. They are those of ideal, clean faces, and can be many times the measured ones, above all on diamond, SiC and nitrides. Where our DFT code holds a lanthanide's 4f shell in the core, it uses pslibrary's PAW files with an added f projector. That projector was set by agreement with VASP, so a repeat in VASP isn't wholly independent. Our DFT code often warns that a k-mesh, which is shifted off Γ, lacks the crystal's symmetry. For 107 bulk crystals with that warning, the HSE06 gaps were within 0.1 eV of VASP's. Its effect on the slabs is untested.", "warnings": ["The 4f electrons of Er are held in the core, as for a trivalent atom, by pslibrary's PAW files with an added f projector that was set by agreement with VASP.", "Nothing tests how far the two crystals would react in time, or whether this interface could be grown. Other faces, endings or oxygen contents can give very different values."], "caution": "Some of these results are doubtful; see the notes after them.", "substrate": {"formula": "Ba2ZnAs2", "space_group": "Ibam", "lattice_lengths_A": [6.881, 13.437, 6.543], "face": "(010)", "cells_in_the_ending": 1, "outer_planes_before_relaxing": "Ba₂, As₂ at 0.4 Å, Zn₂ at 1.9 Å", "on_the_relaxed_bare_face": "each element's outermost atom lies at a depth of 0.0 Å for Ba, 0.4 Å for As and 1.9 Å for Zn", "hse06_gap_eV": 1.12, "r2scan_rvv10_gap_without_spin_orbit_coupling_eV": 0.87, "spin_orbit_coupling_included": true, "bare_ionisation_energy_eV": 2.95, "bare_electron_affinity_eV": 1.84}, "film": {"formula": "Er", "space_group": "P6_3/mmc", "lattice_lengths_A": [3.568, 3.568, 5.516], "face": "(10-11)", "cells_in_the_ending": 1, "outer_planes_before_relaxing": "Er, Er at 0.4 Å, Er at 2.7 Å", "note": "The lattice lengths are the unstrained crystal's, and the bare levels the strained film's.", "bare_work_function_eV": 3.31}, "fit": "4 cells of Er(10-11) on 2 of Ba₂ZnAs₂(010), with [1-210] along [100], in 90.0 Å² and 120 atoms; the film is strained by +3.5% and −3.6% in the plane and +0.0% along its normal", "values": {"electron_barrier_eV": 0.13, "hole_barrier_eV": 0.98, "work_of_separation_J_per_m2": 1.1, "shortest_distance_across_A": 2.85, "interface_dipole_eV": 1.35}, "standard_errors": {"electron_barrier_eV": 0.2, "hole_barrier_eV": 0.2, "interface_dipole_eV": 0.2}, "definitions": {"electron_barrier_eV": "The substrate's conduction edge less the Fermi level.", "hole_barrier_eV": "The Fermi level less the substrate's valence edge.", "work_of_separation_J_per_m2": "The energy to part the interface into two relaxed slabs, with the film still strained.", "shortest_distance_across_A": "The shortest distance between an atom of the substrate and one of the film.", "interface_dipole_eV": "How far joining raises the film's levels against the substrate's, from where a common vacuum level puts them.", "standard_errors": "Rough allowances for tied endings, a field in a slab, charge in r²SCAN's bands or a semimetal's gap on the k-mesh. They aren't statistical, and leave out the method's own error."}, "search": ["the learned potential PET-MAD, with D3's dispersion, relaxed 32 placings, and has a work of separation of 1.14 J/m² for this one", "Ba₂ZnAs₂ ends, before relaxing and in one cell of its face, in Ba₂, As₂ at 0.4 Å, Zn₂ at 1.9 Å", "Er ends, before relaxing and in one cell of its face, in Er, Er at 0.4 Å, Er at 2.7 Å", "the potential has no spin, and was given Y in place of Er"], "other_endings": [], "bonding": "shortest distance across 2.85 Å (Er–As, the film's atom first); contacts within 1.17 times their covalent radii and 0.7 Å of both atoms' shortest: Er–As 11.1 per nm² at 2.85–3.23 Å, Er–Ba 5.6 per nm² at 3.42–3.92 Å, Er–Zn 1.1 per nm² at 3.62 Å", "structure": {"cell_A": [[0.0, 6.881, 0.0], [-13.086, 0.0, 0.0], [0.0, 0.0, 51.2]], "symbols": "Ba Ba As As Zn Zn As As Ba Ba Ba Ba As As Zn Zn As As Ba Ba Ba Ba As As Zn Zn As As Ba Ba Ba Ba As As Zn Zn As As Ba Ba Ba Ba As As Zn Zn As As Ba Ba Ba Ba As As Zn Zn As As Ba Ba Ba Ba As As Zn Zn As As Ba Ba Ba Ba As As Zn Zn As As Ba Ba Er Er Er Er Er Er Er Er Er Er Er Er Er Er Er Er Er Er Er Er Er Er Er Er Er Er Er Er Er Er Er Er Er Er Er Er Er Er Er Er", "substrate_atoms": 80, "positions_from_the_learned_potential_A": [[-6.54, 5.43, 6.59], [-3.27, 1.46, 6.59], [-3.28, 4.83, 7.04], [-0.0, 2.06, 7.04], [-4.9, 3.45, 8.48], [-1.64, 3.45, 8.49], [-3.27, 2.05, 9.87], [-6.54, 4.84, 9.87], [-0.0, 1.34, 10.33], [-3.27, 5.55, 10.33], [-3.27, 2.1, 13.27], [-6.54, 4.78, 13.27], [-0.0, 1.39, 13.7], [-3.27, 5.5, 13.7], [-1.64, 6.88, 15.14], [-4.91, 6.88, 15.14], [-6.54, 5.5, 16.59], [-3.27, 1.39, 16.59], [-3.27, 4.78, 17.01], [-0.0, 2.1, 17.01], [-6.54, 5.54, 19.99], [-3.27, 1.34, 19.99], [-3.27, 4.83, 20.42], [-0.0, 2.06, 20.42], [-4.91, 3.44, 21.86], [-1.64, 3.44, 21.86], [-3.27, 2.06, 23.31], [-6.54, 4.83, 23.31], [-0.0, 1.34, 23.73], [-3.27, 5.54, 23.73], [-3.29, 2.04, 26.75], [-6.5, 4.93, 26.69], [-13.03, 1.38, 27.12], [-3.27, 5.56, 27.32], [-1.53, 0.1, 28.73], [-4.94, 0.06, 28.93], [-6.31, 5.73, 30.87], [-3.12, 1.43, 30.31], [-3.06, 4.71, 30.41], [-12.77, 2.37, 30.17], [-0.0, 5.43, 6.59], [-9.81, 1.46, 6.59], [-9.82, 4.83, 7.04], [-6.54, 2.06, 7.04], [-11.45, 3.45, 8.48], [-8.18, 3.45, 8.49], [-9.81, 2.05, 9.87], [-0.0, 4.84, 9.87], [-6.54, 1.34, 10.33], [-9.82, 5.55, 10.33], [-9.81, 2.1, 13.27], [-13.09, 4.78, 13.27], [-6.54, 1.39, 13.7], [-9.81, 5.5, 13.7], [-8.18, 6.88, 15.14], [-11.45, 6.88, 15.14], [-13.09, 5.5, 16.59], [-9.81, 1.39, 16.59], [-9.81, 4.78, 17.01], [-6.54, 2.1, 17.01], [-13.09, 5.54, 19.99], [-9.81, 1.34, 19.99], [-9.81, 4.83, 20.42], [-6.54, 2.06, 20.42], [-11.45, 3.44, 21.86], [-8.18, 3.44, 21.86], [-9.81, 2.06, 23.31], [-13.09, 4.83, 23.31], [-6.54, 1.34, 23.73], [-9.81, 5.54, 23.73], [-9.86, 2.15, 26.42], [-0.02, 4.88, 26.66], [-6.55, 1.38, 27.22], [-9.78, 5.25, 27.07], [-8.59, 0.25, 28.42], [-11.2, 0.09, 28.51], [-12.86, 5.77, 30.28], [-9.82, 1.49, 31.9], [-9.62, 4.9, 30.37], [-6.94, 2.28, 30.27], [-2.0, 6.4, 44.61], [-5.48, 6.4, 44.23], [-3.52, 4.68, 41.98], [-7.02, 4.69, 41.54], [-5.07, 6.4, 39.14], [-2.05, 4.69, 38.71], [-6.63, 4.73, 36.39], [-3.57, 6.37, 35.82], [-1.66, 4.67, 33.74], [-5.24, 4.35, 33.33], [-8.54, 1.24, 44.61], [-12.02, 1.24, 44.23], [-10.06, 6.4, 41.98], [-0.48, 6.41, 41.54], [-11.62, 1.24, 39.14], [-8.59, 6.41, 38.71], [-0.1, 6.44, 36.19], [-10.1, 1.26, 35.97], [-8.06, 6.44, 33.37], [-11.75, 6.5, 32.91], [-2.0, 2.96, 44.61], [-5.48, 2.96, 44.23], [-3.52, 1.24, 41.98], [-7.02, 1.25, 41.54], [-5.07, 2.96, 39.14], [-2.05, 1.25, 38.71], [-6.56, 1.23, 36.19], [-3.54, 2.88, 35.92], [-1.72, 1.27, 33.19], [-4.84, 0.81, 32.7], [-8.54, 4.68, 44.61], [-12.02, 4.68, 44.23], [-10.06, 2.96, 41.98], [-0.48, 2.97, 41.54], [-11.62, 4.68, 39.14], [-8.59, 2.97, 38.71], [-0.14, 2.95, 36.42], [-10.14, 4.74, 35.94], [-8.2, 2.94, 33.8], [-11.69, 3.04, 33.52]], "relaxed_positions_A": [[-6.54, 5.43, 6.59], [-3.27, 1.46, 6.59], [-3.28, 4.83, 7.04], [-0.0, 2.06, 7.04], [-4.9, 3.45, 8.48], [-1.64, 3.45, 8.49], [-3.27, 2.05, 9.87], [-6.54, 4.84, 9.87], [-0.0, 1.34, 10.33], [-3.27, 5.55, 10.33], [-3.27, 2.1, 13.27], [-6.54, 4.78, 13.27], [0.0, 1.39, 13.7], [-3.27, 5.5, 13.7], [-1.64, 6.88, 15.14], [-4.91, 6.88, 15.14], [-6.54, 5.5, 16.59], [-3.27, 1.39, 16.59], [-3.27, 4.78, 17.01], [0.0, 2.1, 17.01], [-6.54, 5.54, 19.99], [-3.27, 1.34, 19.99], [-3.27, 4.83, 20.42], [0.0, 2.06, 20.42], [-4.91, 3.44, 21.86], [-1.64, 3.44, 21.86], [-3.27, 2.06, 23.31], [-6.54, 4.83, 23.31], [0.0, 1.34, 23.73], [-3.27, 5.54, 23.73], [-3.28, 2.06, 26.84], [-6.46, 4.94, 26.83], [-13.05, 1.42, 27.08], [-3.26, 5.6, 27.38], [-1.49, 0.13, 28.75], [-4.88, 0.12, 29.05], [-6.28, 5.72, 30.88], [-3.04, 1.45, 30.41], [-2.94, 4.74, 30.5], [-12.68, 2.3, 30.23], [-0.0, 5.43, 6.59], [-9.81, 1.46, 6.59], [-9.82, 4.83, 7.04], [-6.54, 2.06, 7.04], [-11.45, 3.45, 8.48], [-8.18, 3.45, 8.49], [-9.81, 2.05, 9.87], [-0.0, 4.84, 9.87], [-6.54, 1.34, 10.33], [-9.82, 5.55, 10.33], [-9.81, 2.1, 13.27], [-13.09, 4.78, 13.27], [-6.54, 1.39, 13.7], [-9.81, 5.5, 13.7], [-8.18, 6.88, 15.14], [-11.45, 6.88, 15.14], [-13.09, 5.5, 16.59], [-9.81, 1.39, 16.59], [-9.81, 4.78, 17.01], [-6.54, 2.1, 17.01], [-13.09, 5.54, 19.99], [-9.81, 1.34, 19.99], [-9.81, 4.83, 20.42], [-6.54, 2.06, 20.42], [-11.45, 3.44, 21.86], [-8.18, 3.44, 21.86], [-9.81, 2.06, 23.31], [-13.09, 4.83, 23.31], [-6.54, 1.34, 23.73], [-9.81, 5.54, 23.73], [-9.84, 2.22, 26.46], [-0.02, 4.87, 26.74], [-6.52, 1.4, 27.21], [-9.77, 5.32, 26.96], [-8.54, 0.2, 28.32], [-11.2, 0.09, 28.42], [-12.81, 5.74, 30.19], [-9.88, 1.29, 32.1], [-9.61, 5.11, 30.39], [-7.11, 2.23, 30.31], [-1.96, 6.39, 44.32], [-5.45, 6.39, 43.94], [-3.49, 4.67, 41.69], [-6.98, 4.67, 41.25], [-5.04, 6.39, 38.84], [-2.01, 4.67, 38.42], [-6.65, 4.73, 36.24], [-3.64, 6.33, 35.71], [-1.73, 4.63, 33.77], [-5.26, 4.25, 33.31], [-8.51, 1.22, 44.32], [-11.99, 1.23, 43.94], [-10.03, 6.39, 41.69], [-0.44, 6.39, 41.25], [-11.58, 1.23, 38.84], [-8.56, 6.39, 38.42], [-0.11, 6.4, 36.08], [-10.13, 1.2, 35.77], [-8.02, 6.38, 33.4], [-11.91, 6.36, 32.91], [-1.96, 2.94, 44.32], [-5.45, 2.95, 43.94], [-3.49, 1.23, 41.69], [-6.98, 1.23, 41.25], [-5.04, 2.95, 38.84], [-2.01, 1.23, 38.42], [-6.54, 1.24, 36.02], [-3.56, 2.88, 35.83], [-1.72, 1.26, 33.35], [-4.83, 0.73, 32.62], [-8.51, 4.66, 44.32], [-11.99, 4.67, 43.94], [-10.03, 2.95, 41.69], [-0.44, 2.95, 41.25], [-11.58, 4.67, 38.84], [-8.56, 2.95, 38.42], [-0.15, 2.93, 36.31], [-10.17, 4.69, 35.77], [-8.22, 2.92, 33.75], [-11.76, 2.97, 33.45]], "largest_force_eV_per_A": 0.053}, "notes_on_the_results": {"warnings": ["The Fermi level has reached r²SCAN's own conduction band, whose carriers hold it back, so the barriers are less sure. The edges are read just behind the relaxed atoms.", "The joined cell has rearranged, moving an atom of As in Ba₂ZnAs₂ by 2.1 Å, and another search could end elsewhere.", "The crystals have begun to react or mix, and the values include that. These atoms have lost at least half of their shortest bonds to their own crystal, and are bonded to the other: 2 As of Ba₂ZnAs₂ (from Zn to Er)."]}, "run_times": ["structure search with the learned potential PET-MAD and D3 (120 atoms): 124 s on 16 vCPUs (AMD EPYC).", "r²SCAN+rVV10 potentials and edges of a bulk crystal in our DFT code (10 atoms): 11 s on 16 vCPUs (AMD EPYC).", "HSE06 band edges of a bulk crystal in our DFT code (10 atoms): 13 s on 16 vCPUs (AMD EPYC).", "r²SCAN+rVV10 relaxation of a slab in our DFT code (120 atoms): 1,442 s on 16 vCPUs (Intel Xeon).", "r²SCAN+rVV10 single point of a slab in our DFT code (120 atoms): 385 s on 60 vCPUs (Intel Xeon).", "r²SCAN+rVV10 relaxation of a slab in our DFT code, 2 runs (40 to 80 atoms): 70 to 171 s each on 16 vCPUs (Intel Xeon).", "r²SCAN+rVV10 single point of a slab in our DFT code, 2 runs (40 to 80 atoms): 72 to 239 s each on 16 vCPUs (AMD EPYC, Intel Xeon)."]}